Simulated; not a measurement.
{"formula": "Ba2ZrTe2S2", "space_group": "I4/mmm", "property": "a calculation that gave no result", "of": {"calculation": "the electrons' response", "settings": {"functional": "hse06"}}, "method": {"name": "the electrons' response in HSE06, for the crystal as relaxed in r²SCAN+rVV10", "program": "dft"}, "notes": ["The remaining notes are on the crystal's structure and ground state.", "With spin–orbit coupling a gap in r²SCAN+rVV10 is usually too narrow, so it needn't be nearer the real one than the gap without."], "caution": "The crystal's structure or ground state is in some doubt; see the notes after the results.", "structure": {"cell": {"a": 5.026, "c": 17.404}, "sites": [["Ba", "4e", 0, 0, 0.3692], ["Zr", "2a", 0, 0, 0], ["Te", "4e", 0, 0, 0.1684], ["S", "4c", 0, 0.5, 0]], "relaxed_in": "r²SCAN+rVV10", "starting_structure": "a guess, made by putting other elements into another crystal's structure, and relaxing or resizing it with learned potentials"}, "ground_state": {"method": "r²SCAN+rVV10", "program": "dft", "energy_above_hull_meV_per_atom": 0, "magnetic_order": "none"}, "notes_on_the_results": {"notes": ["The hybrid's run starts from a semilocal one with whole bands filled, and that did not reach self-consistency, as can happen where it has no gap.", "The remaining notes are on the crystal's structure and ground state.", "In r²SCAN+rVV10, a gap as narrow as this crystal's is often half the real one, or less."]}, "run_times": {"this_calculation": ["HSE06 single point (7 atoms, 36 k-points): 10 s on 16 vCPUs (AMD EPYC).", "HSE06 DFPT permittivity and Born charges with their ground state, with its SCF unconverged, 2 runs (7 atoms, 36 k-points): 20 to 29 s each on 16 vCPUs (AMD EPYC).", "Together these used 16 vCPU-minutes."]}}